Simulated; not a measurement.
{"reaction": "GaF3 + Si2H6 → GaHF2 + SiH3SiH2F", "what": "Exchange of ligands in the gas: F on Ga changes places with H on the Si of Si2H6.", "about": "One reaction of two uncharged molecules in the gas. The first is a precursor for atomic layer or chemical vapour deposition, a fragment of one or the product of its earlier exchanges, and the other a co-reactant, etchant, by-product or radical that it may meet. Such reactions run where doses overlap, and are only analogues of those on a surface. The reaction was listed by rule, so the same pair may react faster in another way, and its molecules may never have been made. Each is taken as a monomer, though some, such as BH3 and many of Al's, dimerise. Formulas show which atoms are joined, and no multiple bonds.", "method": {"program": "PySCF 2.15.1, in Gaussian basis sets with density fitting. Elements beyond Kr have scalar-relativistic core potentials, and lighter ones no relativity.", "search": "The learned potential OrbMol-v2 searched each molecule's shapes, conformers and spins. It sought the path from random guesses with the bonds half made, and by drawing the free molecules together, and followed each saddle down on both sides. Isomers of one complex are taken to interconvert freely.", "structures": "The lowest few forms of each molecule and the lowest path's saddles were relaxed in ωB97X-D3(BJ), in def2-TZVP with def2-SVP on C and H. So were that path's intermediates, and the reactants' complex and the deepest one where the potential binds them by over 34 kJ/mol, in one whole spin. That functional also gave the harmonic vibrations (by finite differences), the dipoles, the Mayer bond orders and the Hirshfeld charges, whose free atoms are spherical, spin-restricted Hartree–Fock ones.", "energies": "Single points on those structures in def2-TZVPD, with no counterpoise correction. ωB97M-V is the main method, and each molecule has the spin that is lowest in it. Open shells are unrestricted, and so is a singlet saddle, pair's complex or molecule with a partly filled d shell, where ωB97X-D3(BJ) finds that lower. Those states were tested for stability only in that functional, from which the others start. The d⁰ molecules of Cr, Ru and Os were tested too, unless a doubt says otherwise, but are taken as open shells only where all four functionals prefer that by 8 kJ/mol or more, since exact exchange favours it. Other singlet molecules are restricted and untested. r²SCAN has no exact exchange, and usually puts barriers too low. Spin–orbit coupling is left out, but for the levels of free O, OH and halogen atoms, which are from separate first-order PBE0 runs in our DFT code.", "CCSD(T)": "On restricted Hartree–Fock orbitals with a frozen core, in def2-TZVPP, plus MP2's change on going to def2-QZVPP. It isn't extrapolated to a complete basis. Transition metals' outer s and p shells, and the d shells of Ga to Br and In to I, are correlated in these valence bases with no counterpoise correction, which overbinds their saddles and complexes (by up to 26 kJ/mol, or 39%, in a few tests in MP2).", "thermal_terms": "Ideal gases at 1 bar, of rigid rotors with unscaled harmonic vibrations, each in one conformer. The entropy of modes under about 100 cm⁻¹ is damped by Grimme's formula. All the methods share these terms.", "rates": "Transition-state theory from the free reactants over each saddle, with Eckart's tunnelling. That is in series with their meeting, as hard spheres 5 Å across, and with the products' parting, by detailed balance with such a meeting (or for a single product, with its falling apart at kT/h). They're forward rates, in the limit of high pressure, with any complex in a steady state. An error of 10 kJ/mol changes one eightfold at 300 °C. The shared entropies' error can be tenfold too, and isn't in the spread."}, "known_errors": ["Against measurements on small molecules, ωB97M-V missed three of our five marks. Its reaction enthalpies are off by 7 kJ/mol on average (8%) in 27 cases with no transition metal, which passed, and by 20 (24%) in 14 with one, which missed. Its 16 rates of abstraction are off threefold on average, which passed. Its 12 other rates are off twentyfold, and their changes between like cases by 106%, which missed. The worst are its only two of transition metals: Ti(NMe2)4 with NH3 is ten million times too slow, for no known reason, and Fe(CO)4 with H2, which changes spin, 20,000 times too fast. Its 20 activation energies are off by 7 kJ/mol (42%), which missed. In that order CCSD(T), which lacks that Ti case, is off by 6%, 16%, elevenfold, eightfold and 21%. Four more cases have no calculated rate. Nearly all the rates are of silanes and germanes, and none is of Mo, W, Ru, Rh or Ir, nor of an exchange between centres, a silylation, an addition to an oxo or a transfer of O.", "In 47 random cases with a rate, most of them small, a separate search from other random starts gave one over ten times higher in 1 (2%), by 300,000 times, and over ten times lower in 2.", "DFT refines only the potential's lowest saddle for a stage, unless that fails. "], "molecules": {"GaF3": {"spin": "singlet", "reacting_bonds": ["Ga–F 1.73 Å, order 1.06"], "charges_e": ["Ga +0.83"], "dipole_D": 0.02, "symmetry_number": 6}, "Si2H6": {"spin": "singlet", "reacting_bonds": ["Si–H 1.49 Å, order 0.95"], "charges_e": ["Si +0.20"], "dipole_D": 0.0, "symmetry_number": 6}, "GaHF2": {"spin": "singlet", "reacting_bonds": ["Ga–H 1.54 Å, order 0.97"], "charges_e": ["Ga +0.68"], "dipole_D": 2.55, "symmetry_number": 2}, "SiH3SiH2F": {"spin": "singlet", "reacting_bonds": ["Si–F 1.61 Å, order 1.06"], "charges_e": ["Si +0.33"], "dipole_D": 1.31, "symmetry_number": 1}}, "reaction_enthalpy_at_298_K_kJ_mol": {"ωB97M-V": -67.0, "PW6B95-D3(BJ)": -64.6, "PBE0-D3(BJ)": -61.0, "r²SCAN-D4": -62.0, "CCSD(T)": -62.1, "range": "6.0 kJ/mol, 9% of their mean size", "signs": "agree"}, "of_which_zero_point_kJ_mol": 0.2, "reaction_entropy_at_298_K_J_mol_K": 21.9, "ωB97M-V_reaction_free_energy_at_1_bar_kJ_mol": {"100 °C": -75.0, "200 °C": -77.0, "300 °C": -79.0, "400 °C": -80.9}, "paths": [{"whole_spin": "singlet", "tries": 216, "path": "The lowest found. A lower one may exist.", "stages": [{"saddle_between": "the reactants' complex and the products' complex, by descents in DFT", "imaginary_mode_cm-1": "252i", "enthalpy_over_the_free_reactants_at_298_K_kJ_mol": {"ωB97M-V": 2.6, "PW6B95-D3(BJ)": 0.1, "PBE0-D3(BJ)": 1.6, "r²SCAN-D4": -4.1, "CCSD(T)": 9.1, "range": "13.2 kJ/mol, of values near zero", "signs": "differ"}, "of_which_zero_point_kJ_mol": 5.2, "entropy_at_298_K_J_mol_K": -149.9, "parting": ["Ga–F 1.89 Å, order 0.56", "Si–H 1.75 Å, order 0.45"], "forming": ["Ga–H 1.67 Å, order 0.50", "Si–F 1.96 Å, order 0.47"], "other_bonds_between_the_two": ["Ga–Si 2.76 Å, order 0.19"], "charge_on_the_first_reactants_atoms_e": -0.12, "structure_Å": "Ga 0.00 0.00 0.00; F -1.66 -0.49 -0.16; F 0.81 0.85 -1.30; F 1.11 -1.40 0.60; Si 3.60 0.55 0.85; H 3.91 -0.29 -0.32; H 4.77 0.58 1.77; H 3.27 1.94 0.43; Si 1.81 -0.30 2.06; H 1.56 0.66 3.18; H 1.91 -1.59 2.77; H 0.41 0.60 1.50"}], "lowest_complexes_found": [{"what": "the products' complex", "enthalpy_over_the_free_reactants_at_298_K_kJ_mol": {"ωB97M-V": -124.8, "PW6B95-D3(BJ)": -119.5, "PBE0-D3(BJ)": -111.5, "r²SCAN-D4": -120.4, "range": "13.3 kJ/mol, 11% of their mean size", "signs": "agree"}, "entropy_at_298_K_J_mol_K": -140.1, "parting": ["Ga–F 2.09 Å, order 0.28", "Si–H 4.31 Å, order 0.00"], "forming": ["Ga–H 1.54 Å, order 0.97", "Si–F 1.68 Å, order 0.82"], "charge_on_the_first_reactants_atoms_e": -0.16}, {"what": "the reactants' complex", "enthalpy_over_the_free_reactants_at_298_K_kJ_mol": {"ωB97M-V": -38.5, "PW6B95-D3(BJ)": -40.4, "PBE0-D3(BJ)": -38.8, "r²SCAN-D4": -45.0, "range": "6.5 kJ/mol, 16% of their mean size", "signs": "agree"}, "entropy_at_298_K_J_mol_K": -133.0, "parting": ["Ga–F 1.75 Å, order 0.96", "Si–H 1.54 Å, order 0.69"], "forming": ["Ga–H 1.86 Å, order 0.24", "Si–F 3.13 Å, order 0.03"], "other_bonds_between_the_two": ["Ga–Si 2.94 Å, order 0.14"], "charge_on_the_first_reactants_atoms_e": -0.2}]}], "rates": {"°C": [100, 200, 300, 400], "log10_rate_constant_cm3_per_molecule_and_s": {"ωB97M-V": [-14.7, -14.5, -14.4, -14.2], "PW6B95-D3(BJ)": [-14.3, -14.2, -14.1, -14.1], "PBE0-D3(BJ)": [-14.5, -14.4, -14.3, -14.2], "r²SCAN-D4": [-13.8, -13.8, -13.8, -13.7], "CCSD(T)": [-15.6, -15.2, -15.0, -14.8], "range": [1.8, 1.4, 1.2, 1.1]}, "ωB97M-V_log10_chance_per_collision": [-5.2, -5.1, -5.0, -4.9], "ωB97M-V_limited_at_300_°C_by": "a saddle", "ωB97M-V_tunnelling_factor_at_the_highest_saddle": [1.0, 1.0, 1.0, 1.0]}, "doubts": ["Some of these results are doubtful; see the notes after them."], "notes_on_the_results": {"doubts": ["Its highest saddle lies below the free reactants in electronic energy, where transition-state theory overstates the rate. No barrier was sought on the way into the complex before it."]}, "run_times": ["search over shapes, conformers and spins, with the learned potential OrbMol-v2, 4 runs (4 to 8 atoms): 16 to 18 s each on 4 vCPUs (AMD EPYC, Intel Xeon).", "ωB97X-D3(BJ) relaxations and vibrations, and single points in four functionals, in PySCF, 4 runs (4 to 8 atoms): 55 to 95 s each on 4 vCPUs (AMD EPYC, Intel Xeon).", "search for a reaction's path, with the learned potential OrbMol-v2, 2 runs (12 atoms): 318 to 507 s each on 16 vCPUs (AMD EPYC).", "ωB97X-D3(BJ) saddle search and vibrations, and single points in four functionals, in PySCF (12 atoms): 1,683 s on 8 vCPUs (Intel Xeon).", "ωB97X-D3(BJ) relaxation of a complex, its vibrations, and single points in four functionals, in PySCF, 2 runs (12 atoms): 451 to 453 s each on 8 vCPUs (AMD EPYC).", "CCSD(T) in a triple-zeta basis, and MP2 in that and a quadruple-zeta one, in PySCF (12 atoms): 1,116 s on 16 vCPUs (AMD EPYC).", "CCSD(T) in a triple-zeta basis, and MP2 in that and a quadruple-zeta one, in PySCF, 4 runs (4 to 8 atoms): 49 to 91 s each on 4 vCPUs (AMD EPYC, Intel Xeon)."]}